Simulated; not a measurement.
{"formula": "FrCeCdTe3", "space_group": "Cmcm", "property": "band gap", "method": {"name": "HSE06, without phonons or spin–orbit coupling", "program": "dft", "known_error": "We have no test on such magnets, and in our tests on 44 magnetic insulators of 3d metals HSE06 missed the measured gap by 0.7 eV on average."}, "notes": ["Whether the gap is direct is judged in the zone of the magnetic cell, which is twice as large as the crystal's primitive cell and folds its bands.", "Spin–orbit coupling, which is left out, splits a partly filled f shell, and may change this gap markedly.", "The remaining notes are on the crystal's structure and ground state.", "Nearly all the compounds of Fr from which the hull is built are copies of like elements' compounds, so a missing competing phase is likelier than usual.", "r²SCAN leaves the 4f electron of trivalent Ce at the Fermi level, which can make an insulator a metal. A partly filled 4f shell has several states in r²SCAN, and a calculation can end in one that is up to 0.1 eV per atom above the lowest.", "r²SCAN+rVV10 can choose the wrong magnetic order, or give one to a crystal that really has none."], "values": {"band_gap_eV": 2.44, "gap_type": "direct", "least_direct_gap_eV": 2.44, "band_gap_with_spin_orbit_eV": null}, "structure": {"cell": {"a": 4.634, "b": 16.964, "c": 12.109}, "sites": [["Fr", "4c", 0, 0.2542, 0.25], ["Ce", "4a", 0, 0, 0], ["Cd", "4c", 0, 0.5401, 0.25], ["Te", "4c", 0, 0.9377, 0.25], ["Te", "8f", 0, 0.3741, 0.5519]], "relaxed_in": "r²SCAN+rVV10", "starting_structure": "a guess, made by putting other elements into another crystal's structure, with its cell estimated from like compounds, by learned potentials and a fit to DFT's volumes"}, "ground_state": {"method": "r²SCAN+rVV10", "program": "dft", "energy_above_hull_meV_per_atom": 0, "band_gap_eV": 1.07, "band_gap_with_spin_orbit_eV": 1.02, "magnetic_order": "antiferromagnetic"}, "notes_on_the_results": {"notes": ["HSE06 with spin–orbit coupling isn't set up here for magnets. The change that the coupling makes in r²SCAN+rVV10 would leave a gap of 2.39 eV, but what it does to this partly filled shell there needn't hold in HSE06."]}, "run_times": {"this_property": ["HSE06 single point with band energies (24 atoms, 4 k-points, bands at 3 k-points, spin-polarised): 17 min on 32 vCPUs (Intel Xeon)."]}}